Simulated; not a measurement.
{"formula": "Ba5Ga3", "space_group": "I4/mcm", "property": "plasma frequency and Fermi velocity", "method": {"name": "r²SCAN", "program": "The DFT code and BoltzTraP2 26.3.1", "known_error": "In our tests on 28 metals, its plasma frequencies missed the measured ones by 13% in the median and were mostly too high, most of all in the magnets Fe and FeSn, at 1.7 and 2.6 times the measured."}, "notes": ["BoltzTraP2 interpolated the bands from 625 irreducible k-points. The sums over the Fermi surface are at 300 K, without spin–orbit coupling. The plasma frequency is Drude's, unscreened. All electrons are taken to have one mean free path λ, which isn't calculated. Correlations that make electrons heavier are left out.", "These are the figures of the magnetic order that is given, and can change much with that order."], "caution": "The crystal's structure or ground state is in some doubt; see the notes after the results.", "values": {"plasma_frequency_eV": 1.37, "rms_fermi_velocity_1e5_m_per_s": 1.64, "resistivity_times_mean_free_path_1e-16_ohm_m2": 50.0, "lowest_plasma_frequency_eV": 1.2, "highest_plasma_frequency_eV": 1.45, "resistivity_times_mean_free_path_along_best_axis_1e-16_ohm_m2": 47.2, "resistivity_times_mean_free_path_along_worst_axis_1e-16_ohm_m2": 56.7, "spin_polarisation_of_current_percent": 31}, "structure": {"cell": {"a": 8.66, "c": 17.319}, "sites": [["Ba", "4c", 0, 0, 0], ["Ba", "16l", 0.1846, 0.6846, 0.1446], ["Ga", "4a", 0, 0, 0.25], ["Ga", "8h", 0.4001, 0.9001, 0]], "relaxed_in": "r²SCAN", "starting_structure": "a guess, made by putting other elements into another crystal's structure, and relaxing or resizing it with learned potentials"}, "ground_state": {"method": "r²SCAN", "program": "dft", "energy_above_hull_meV_per_atom": 24, "magnetic_order": "ferromagnetic"}, "notes_on_the_results": {"notes": ["The plasma frequency is 1.45 eV in the ab plane and 1.20 along c, with a root mean square of 1.37.", "The resistivity times λ is 47.2 × 10⁻¹⁶ Ω m² in the ab plane and 56.7 along c, with a harmonic mean of 50.0.", "The mean plasma frequency is 1.11 eV for the majority spin and 0.81 eV for the minority spin, which add in squares. In these sums the two spins have 0.95 and 0.14 states per eV and atom, with root-mean-square velocities of 1.42 and 2.67 × 10⁵ m/s. With one relaxation time, the current's spin polarisation is 31%, in favour of the majority spin.", "The remaining notes are on the crystal's structure and ground state.", "DFT often gives a metal weak moments that the real one lacks, so this one's may not be real."]}, "run_times": {"this_property": ["r²SCAN single point with band energies, 9 runs (16 atoms, 128 k-points, spin-polarised): from 32 s (bands at 20 k-points) to 4.2 min (bands at 625 k-points) on 16 vCPUs (AMD EPYC), summing to 17 min.", "BoltzTraP2, band interpolation and Boltzmann transport, 5 runs (16 atoms): from 5 s (22 bands, 46 irreducible k-points) to 12 s (23 bands, 625 irreducible k-points) on 4 vCPUs (AMD EPYC), summing to 34 s.", "Together these used 4.5 vCPU-hours."]}}